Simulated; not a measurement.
{"property": "hyperfine couplings of a paramagnetic defect, as ESR and ENDOR would see them", "host": "rutile SnO₂", "formula": "SnO2", "defect": "Cu on a site of Sn", "symbol": "Cu_Sn", "charge": -1, "spin_S": "1", "method": "HSE06 in the plane-wave PAW program VASP 6.6.1 (a patched build), in a supercell at a fixed spin. The starting structure and the spin came from an earlier search over sites, shapes and spins, in r²SCAN and HSE06 in our DFT code.", "no_result": "Its calculation didn't finish. So it has no couplings here, which says nothing of the real defect's.", "run_times": ["an HSE06 relaxation and hyperfine couplings in VASP, with no result as it passed its time limit: 60,004 s on 16 vCPUs (Intel Xeon)."]}